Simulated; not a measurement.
{"series": "Pairs of Ge on a site of Al with a defect on a site of O in α-Al2O3, at the charge 0", "what_changes": "the partner", "about": "These values are gathered from the members' own records, and the series may have further members that aren't given here. A pair of members is compared in the methods that have both. The methods disagree on it if two put it in opposite orders, each by more than any stated margin, and it's otherwise too close to tell if one is within that margin. Signs are counted likewise. A percentage is null where the mean size is within the margin. Agreement between methods doesn't show that they're right.", "quantities": [{"quantity": "the relaxation volume, in Å³", "methods_and_checks": ["Plane-wave PAW DFT, from supercells' stresses, with each method on its own lattice. Against measurements, and as a share of their mean size, HSE06 missed the volumes of 12 dopants in Si, Ge, GaAs and diamond by 20% on average, the pressure shifts of 16 levels in Si, Ge, GaAs and InP by 19%, and the traceless dipoles of 6 defects in Si and diamond by 26%, with every clear sign right. Most of those levels' shifts are largely the band's own. No other host was checked, and so no oxide or nitride."], "members": [{"member": "C on a site of O", "HSE06": 6.9, "DD-r²SCAN": 6.7, "r²SCAN": 7.0}, {"member": "Cl on a site of O", "HSE06": 22.0, "DD-r²SCAN": 21.7, "r²SCAN": 22.1}, {"member": "F on a site of O", "HSE06": 11.6, "DD-r²SCAN": 11.2, "r²SCAN": 11.6}, {"member": "N on a site of O", "HSE06": 3.3, "DD-r²SCAN": 3.1, "r²SCAN": 3.4}, {"member": "a vacancy of O", "HSE06": 5.4, "DD-r²SCAN": 5.3, "r²SCAN": 5.4}], "agreement": {"margin": 0.7, "all methods": {"on_each_member's_sign": {"agree": 5, "disagree": 0}, "on_each_pair's_order": {"agree": 10, "disagree": 0}}, "DD-r²SCAN against HSE06": {"on_each_member's_sign": {"agree": 5, "disagree": 0}, "on_each_pair's_order": {"agree": 10, "disagree": 0}, "mean_difference": -0.24, "mean_absolute_difference_as_percent_of_the_mean_size": 2.4, "mean_absolute_difference_in_changes_between_members_as_percent_of_their_mean_size": 1.6}, "r²SCAN against HSE06": {"on_each_member's_sign": {"agree": 5, "disagree": 0}, "on_each_pair's_order": {"agree": 10, "disagree": 0}, "mean_difference": 0.06, "mean_absolute_difference_as_percent_of_the_mean_size": 0.6, "mean_absolute_difference_in_changes_between_members_as_percent_of_their_mean_size": 0.7}}}]}